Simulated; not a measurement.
{"formula": "TlInW2O8", "space_group": "C2/c", "property": "orbital make-up of the electronic states", "method": {"name": "r²SCAN, with Löwdin's projections of the states", "program": "our DFT code", "known_error": "In our tests on 61 crystals, our DFT code and VASP agreed within 0.05 eV on a centre and 1 point on a share nine times in ten, but another choice of orbitals often changes a share by 10 to 60% of itself, and typically moves a centre by 0.1 eV, or by 0.3 for an early metal's d and 0.7 for a metal's p."}, "notes": ["Our DFT code projects the states on free atoms' orbitals, made orthogonal by Löwdin's method, and our own script averages over energy, so counts and shares are approximate.", "A shell's centre is the mean energy of the middle 80% of its filled states, over all its element's atoms, and its marks are the means around their 10% and 90% points. Its count includes its share of the bonds, so a formally empty shell has one too.", "What a shell has below the lowest energy that is counted, as in the 2s bands of N, O and F, is left out, so its count can be short.", "Energies are from the valence-band top, and states are counted down to −12 eV, or −17 for Tl 6s and In 5s. A shell may have gaps between its marks, so its centre is a mean and needn't be a level. Weight in a distant band can pull a mark far out, and the centre too.", "The shares of the highest filled and the lowest empty state are means over any states that are degenerate with them. Those within 0.3 eV can differ, since a flatter band nearby can outweigh that state.", "The rest of the states lies in shells that aren't named, such as most elements' outer s, or in no orbital, as between the atoms. Most metals' empty p shells aren't projected on, so their neighbours' counts and shares take in part of that weight.", "These states are calculated without spin–orbit coupling, which would split In 5p, Tl 6p and W 5d.", "The remaining notes are on the crystal's structure and ground state.", "The gap in r²SCAN is typically 20 to 30% too narrow, by our tests."], "structure": {"cell": {"a": 10.897, "b": 10.167, "c": 7.423, "beta": 130.93}, "sites": [["Tl", "4e", 0, 0.2059, 0.25], ["In", "4e", 0, 0.775, 0.25], ["W", "8f", 0.1982, 0.5, 0.2242], ["O", "8f", 0.0117, 0.3875, 0.9539], ["O", "8f", 0.1405, 0.101, 0.7055], ["O", "8f", 0.1882, 0.4302, 0.4387], ["O", "8f", 0.1988, 0.1492, 0.1145]], "relaxed_in": "r²SCAN", "starting_structure": "a guess, made by putting other elements into another crystal's structure, and relaxing or resizing it with learned potentials"}, "values": {"filled_shells": {"Tl 6s": {"electrons_per_atom": 1.9, "centre_eV": -2.06, "lower_mark_eV": -5.6, "upper_mark_eV": -0.4}, "Tl 6p": {"electrons_per_atom": 0.5, "centre_eV": -3.44, "lower_mark_eV": -5.8, "upper_mark_eV": -1.3}, "In 5s": {"electrons_per_atom": 0.5, "centre_eV": -6.02, "lower_mark_eV": -6.8, "upper_mark_eV": -3.0}, "In 5p": {"electrons_per_atom": 0.7, "centre_eV": -4.49, "lower_mark_eV": -6.0, "upper_mark_eV": -2.1}, "W 5d": {"electrons_per_atom": 3.1, "centre_eV": -4.66, "lower_mark_eV": -6.3, "upper_mark_eV": -2.4}, "O 2p": {"electrons_per_atom": 4.8, "centre_eV": -3.01, "lower_mark_eV": -5.8, "upper_mark_eV": -1.2}}, "shares_within_0.3_eV_of_the_valence_band_top_percent": {"O 2p": 46, "Tl 6s": 45, "W 5d": 5, "Tl 6p": 1, "the rest": 2}, "shares_within_0.3_eV_of_the_conduction_band_bottom_percent": {"W 5d": 64, "O 2p": 23, "In 5s": 5, "Tl 6p": 2, "In 5p": 1, "the rest": 4}, "shares_of_the_highest_filled_state_percent": {"O 2p": 49, "Tl 6s": 45, "W 5d": 4, "Tl 6p": 1, "the rest": 2}, "shares_of_the_lowest_empty_state_percent": {"W 5d": 70, "O 2p": 23, "Tl 6p": 4, "In 5p": 1, "the rest": 3}}, "ground_state": {"method": "r²SCAN", "program": "our DFT code", "energy_above_hull_meV_per_atom": 0, "magnetic_order": "none"}, "run_times": {"this_property": ["Our DFT code, r²SCAN single point with density of states (24 atoms, 80 k-points, 810-point k-mesh for the density of states): 2.2 min on 16 vCPUs (Intel Xeon)."]}}